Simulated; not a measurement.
{"film": "amorphous In–Ga–Zn oxide (In:Ga:Zn = 3:2:1)", "defect": "an added O₂ molecule", "series": "O₂ molecules in amorphous In–Ga–Zn oxide (In:Ga:Zn = 3:2:1), from site to site", "method": "Plane-wave PAW DFT in our DFT code, at the one k-point (¼, ¼, ¼) and at the film's own fixed lattice. r²SCAN found the structures, with the middle of a smooth cutoff at 330 eV in the searches and then at 540 eV. HSE06, DD-PBE0 and HISS are single points at those structures, at 510 eV. DD-PBE0 has 1/ε∞ = 0.267 of exact exchange, by the film's calculated ε∞, and HISS is a double range-separated hybrid. An even number of electrons was relaxed without spin, and then tested for a lower magnetic state in r²SCAN, but not in the hybrids. \"HSE06, relaxed\" is no single point, but has each structure converged again in HSE06. At each charge DFT relaxed starting structures about the site. Where a first round of those gave a form of the wanted sort, with an even number of electrons, a learned potential proposed more. The lowest form of that sort was taken, which needn't be the lowest in the cell. Where hops were searched, it then settled, step by step, into any lower minimum that it reaches with its charge kept, either over less than 0.2 eV or, if that minimum is no hop away, by a way no higher than its lowest hop. The film wasn't annealed about it. The two added O stay bonded: as a molecule at 0, a superoxide at −1 and a peroxide at −2. Unlike other even forms, the molecule was relaxed with spin, as a triplet, and has to keep at least 1.4 of its spin of 2 on its own atoms. Two separate added O may lie lower, and so may the charge −4, as two oxide ions. The first starts lay within about 3.5 Å of the chosen O, and were followed wherever they relaxed to. No dispersion correction was added, which would lower a molecule's energy in the film. Its turning and rattling are treated as harmonic vibrations, which is crude in a wide void. A hop moves the defect by over 1.5 Å, or changes which anions are bonded to each other. It keeps its charge all the way, and in r²SCAN has a barrier back of at least 0.15 eV. Ways on which the charge leaves for a band weren't aimed at, and don't count. A hop may only cross the void that it's in, and leaving that can take several times as much, so the lowest doesn't show how mobile it is. It starts beside its cell's widest void, so the barriers to leaving that are probably higher than those between narrower places. Only the triplet's moves to other voids were aimed at, and at most sites only to those in which the molecule has at least 1.6 of its spin. That shuts out narrow voids, and any where it shares its spin with the film's O. A way counts if it keeps 1.4 at every minimum, though it may have less at a saddle. Splitting, or bonding to the film's O as a singlet, may be easier. A hop's barrier is r²SCAN's highest saddle over the start, with no zero-point energy or correction for images. Where it has several, those within 0.1 eV of that one were tested too, and some lower ones, as where its prefactor is large. Its rate adds the waiting time over any of them that lengthens the wait by a quarter or more in some method. An untested one may still be the slowest. A rate is along that one way, and counts no time in any minimum but the start. A hop's end may fall further. A single hop may be undone, so these aren't the activation energies of diffusion. Climbing-image nudged elastic bands (NEBs) ran towards the likeliest neighbouring minima. A saddle was sought at each hump, and any that converged was relaxed down both sides, until saddles, or NEBs with no hump, joined the two ends, or a few rounds had run. The lowest hops found are given, with each sort of end in turn. Rates are from harmonic transition-state theory with quantum modes and no thermal expansion, times Skodje and Truhlar's tunnelling factor for a parabolic barrier. A prefactor is one saddle's rate divided by exp(−barrier/kT), so it includes the zero-point energy, which the barrier leaves out. Every method's rate has r²SCAN's prefactor, in which any other mode within 15 cm⁻¹ of zero counts as 15. The modes are the whole cell's, at the lower cutoff. Structures and charges are r²SCAN's. A way that was still unjoined after a few rounds of NEBs was dropped, unless those put it under every joined hop, in which case more were run. In, Ga and Zn count as bonded to O, F or N within 2.65, 2.35 and 2.5 Å, and to Cl within 0.35 more. Two anions are bonded within 2.1 Å, or 2.3 with Cl. A metal's count of O leaves out an added O₂. Its bond to O is broken or made if it passes that length by 0.15 Å on both sides.", "film's_making": "The film is modelled by 8 cubic, periodic and stoichiometric cells of 174 atoms, with no surface and no hydrogen of their own. A learned potential cooled each from a melt, at 10 K/ps from 1,900 to 700 K, at no pressure. r²SCAN relaxed the cells to zero pressure, though a cube keeps a shear stress of about 1 GPa, and aged them: it put a vacancy (neutral, and +2) or a proton at each O, or a hydride beside each metal atom, relaxed, undid that and relaxed again, and kept any form that was over 0.04 eV lower with no O–O or metal–metal bond. A wider search can still find lower ones. A sputtered or ALD film isn't made so, and its structure may differ.", "known_errors": "At 14 sites of seven such defects in two compositions, r²SCAN's search was repeated with about twice the starts and paths. Two, of F and Cl in an O's place, found lower starts and hadn't ended. Of the others' 14 lowest barriers, eight stayed within 0.05 eV, and six fell, by 3 to 23%, so a lower hop is often missed. Converged again in cells four times as large, in r²SCAN at the lower cutoff, 13 barriers moved by 0.06 eV (root mean square; 4% of their mean), and one of them by about 20%. Another, which moves 26 atoms, didn't converge there. At the same structures, 94 r²SCAN barriers, none of them O₂'s, differed in VASP by 0.05 eV (root mean square; 4% of their mean), and the oxide ion's by 9%. Against the RPA at the same structures, 131 barriers of F, Cl, N₂ and the oxide ion differed by 8% in r²SCAN, 4% in HSE06, 5% in DD-PBE0 and 14% in HISS (root mean squares, over their mean of 1.3 eV). These defects' prefactors weren't tested, and nor was the harmonic approximation.", "lab_check": "We know of no measured barrier or rate that is surely this defect's, so these values are unchecked.", "cell": {"atoms": "In36 Ga24 Zn12 O102", "side_Å": 13.08, "film's_density_g/cm³": 6.15}, "site": "cell 8, site 127, an O that was chosen beside its cell's widest void", "charges": [{"charge": "0", "start": {"it_is": "a triplet O₂ molecule", "bonds": ["O–O at 1.214 Å"], "its_anions": [{"atom": "O", "its_metals_(and_how_many_O_each_has)": "none", "Bader_charge_e": -0.06, "spin": 0.92}, {"atom": "O", "its_metals_(and_how_many_O_each_has)": "none", "Bader_charge_e": -0.11, "spin": 0.86}]}, "other_charges'_lowest_forms,_with_electrons_at_the_conduction_edge": {"−1": {"away_Å": 0.5, "over_this_start,_with_that_move_but_no_barrier_eV": {"r²SCAN": -0.49, "HSE06": -0.61, "DD-PBE0": -0.96, "HISS": -0.91, "HSE06, relaxed": -0.66}}, "−2": {"away_Å": 0.8, "over_this_start,_with_that_move_but_no_barrier_eV": {"r²SCAN": -0.76, "HSE06": -1.03, "DD-PBE0": -1.75, "HISS": -1.77, "HSE06, relaxed": -1.11}}}, "search": "12 relaxations at neighbouring places, 9 NEBs and 11 saddles, some of which may be the same", "hops": [{"hop": "O₂ moves to another place", "its_move_Å": 4.2, "saddles_on_the_way": 1, "film's_change": {"furthest_move": "O by 4.47 Å", "move_over_0.5_Å": "5 O and 1 Zn", "bonds_broken": "1 Zn–O", "bonds_made": "1 In–O, 1 Ga–O and 1 Zn–O"}, "saddle": {"its_unstable_mode_moves_most": "O", "bonds": ["O–O at 1.247 Å"], "its_anions": [{"atom": "O", "its_metals_(and_how_many_O_each_has)": "In at 2.38 Å (5 O), In at 2.62 Å (4 O)", "Bader_charge_e": -0.17, "spin": 0.79}, {"atom": "O", "its_metals_(and_how_many_O_each_has)": "In at 2.53 Å (4 O)", "Bader_charge_e": -0.12, "spin": 0.82}], "moving_O's_metals": "In at 2.38 Å (5 O), In at 2.62 Å (4 O)", "atoms_within_3.5_Å_of_the_moving_O_xyz": "O 0.00 0.00 0.00; O -0.97 -0.11 -0.77; In 0.58 2.10 -0.94; O -0.47 -1.88 1.39; O -0.46 2.23 0.86; In 0.26 -2.24 -1.34; O 0.85 -0.67 -2.48; O 2.28 1.95 0.31; O -3.04 0.03 0.37; In -0.88 -0.59 3.02; O -1.09 2.09 -2.33; In -2.52 -2.12 0.68; In -2.59 1.99 0.98; In 1.26 2.40 2.08; O -1.74 -2.72 -1.15", "imaginary_wavenumber_cm⁻¹": 63}, "end": {"it_is": "a triplet O₂ molecule", "bonds": ["O–O at 1.218 Å"], "its_anions": [{"atom": "O", "its_metals_(and_how_many_O_each_has)": "In at 2.47 Å (5 O), In at 2.48 Å (6 O)", "Bader_charge_e": -0.19, "spin": 0.75}, {"atom": "O", "its_metals_(and_how_many_O_each_has)": "none", "Bader_charge_e": -0.03, "spin": 0.93}]}, "end_over_the_start_eV": {"r²SCAN": 1.28, "HSE06": 1.45, "DD-PBE0": 1.46, "HISS": 1.6, "HSE06, relaxed": 1.38}, "barrier_eV": {"r²SCAN": 1.59, "HSE06": 1.65, "DD-PBE0": 1.66, "HISS": 1.67, "HSE06, relaxed": 1.6}, "barrier's_range_across_methods": {"eV": 0.08, "percent_of_their_mean": 5}, "zero-point_change_eV": 0.03, "rates": {"100 °C": {"prefactor_THz": 0.73, "log10_of_the_rate_per_second": {"r²SCAN": -9.6, "HSE06": -10.5, "DD-PBE0": -10.5, "HISS": -10.7, "HSE06, relaxed": -9.7}, "range_in_decades": 1.1}, "250 °C": {"prefactor_THz": 0.82, "log10_of_the_rate_per_second": {"r²SCAN": -3.4, "HSE06": -4.0, "DD-PBE0": -4.0, "HISS": -4.2, "HSE06, relaxed": -3.5}, "range_in_decades": 0.8}, "400 °C": {"prefactor_THz": 0.86, "log10_of_the_rate_per_second": {"r²SCAN": 0.0, "HSE06": -0.4, "DD-PBE0": -0.5, "HISS": -0.6, "HSE06, relaxed": 0.0}, "range_in_decades": 0.6}}}], "notes": ["In r²SCAN, HSE06, DD-PBE0, HISS and relaxed HSE06, another charge's lowest form lies under the top of every hop that was found, so it may sooner change its charge in a film that has free electrons. Doing so in place may take more."]}], "note_on_the_runs": "A run of rough relaxations has up to four, with the time of all and the steps of the longest.", "run_times": ["rough r²SCAN relaxations of a search, in our DFT code, 3 runs (176 atoms): 1,121 to 1,515 s each on 8 vCPUs (AMD EPYC 9755).", "rough r²SCAN bands, with their saddles and descents, in our DFT code, 9 runs (176 atoms): 3,361 to 7,774 s each on 8 vCPUs (AMD EPYC, AMD EPYC 9755).", "r²SCAN saddle search and single point, in our DFT code (176 atoms): 671 s on 16 vCPUs (AMD EPYC).", "single points in HSE06, DD-PBE0, HISS, with the search for lower states, in our DFT code, 2 runs (176 atoms): 259 to 306 s each on one H100.", "HSE06 saddle search and single point, in our DFT code (176 atoms): 96 s on one H100.", "r²SCAN relaxation and single point, in our DFT code (176 atoms): 537 s on 16 vCPUs (AMD EPYC).", "HSE06 relaxation and single point, in our DFT code (176 atoms): 78 s on one H100.", "the whole cell's rough r²SCAN force constants, by finite differences, in our DFT code, 2 runs (176 atoms): 363 to 400 s each on one H100."]}